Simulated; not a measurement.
{"material": "Fm-3m ScAs(100) on Pnma SrTa₂O₆(100)", "family": "metals on semiconductors and insulators", "design": {"substrate": "SrTa2O6", "film": "ScAs", "fit": 1}, "method": "One abrupt interface between two stoichiometric slabs in vacuum, at 0 K, with the film strained to the substrate. Indices are on the axes of each space group's standard setting. Each crystal was relaxed beforehand in r²SCAN+rVV10 in VASP. The learned potential PET-MAD ranked its faces and endings, and with D3 chose the arrangement, and but for magnetic metals and some other magnets set the film's thinning and inner displacements and each slab's far face, which DFT holds as they are. r²SCAN+rVV10 in our DFT code (PAW, 480 eV, dipole correction) relaxed up to 6 Å on each side of the interface, and the same atoms of each slab alone, for up to three pairs of endings. The values are those of the pair with the highest work of separation less the cost of its two cuts, which is the potential's less what the bare slabs gain in DFT. Band edges are those of the unstrained bulk crystals in HSE06, plus any spin–orbit shift from r²SCAN in VASP, lined up by the atoms' potentials in each slab's middle, and followed to the interface along any field there.", "check_against_measurements": {"summary": "The barriers were compared with published measurements on 249 pairs, whatever face was measured and with a pair's two barriers related by its measured gap, and were 0.45 eV off for electrons and 0.53 for holes (root mean square), with the largest misses on wide gaps. Their differences between two substrates under one metal beat predicting none, though for electrons only narrowly without the gaps of over 5 eV, but those between two metals on one substrate didn't: they were 0.44 eV off against 0.38, though 70% of those measured at 0.2 eV or more had the right sign. The works were compared with those of 62 pairs, mostly from liquid drops on ceramics or glass and then raised by 28% (the median by which the solid metals' calculated surface energies exceed their liquids' measured surface tensions), and were 0.76 J/m² too high on average, most of all on nitrides, SiC and diamond, and their differences were worse than predicting none (1.04 against 0.54 J/m²). The dipole is unchecked. Where two metals' barriers were calculated to differ by 0.65 eV or more, the measured difference was typically a third of that, so a ranking of metals is the calculation's, and may not hold in real contacts. The 25 electron barriers that were calculated at 0.6 eV or less, with 1.5 eV or more for holes, were 0.5 eV too low on average. About a fifth of the library was added after this comparison: most of its magnets, ordered alloys and semimetals, every crystal of over 24 atoms, and those with Pr, Nd or a noble gas. Eleven electron barriers with those metals, seven of them Cr's, were then 0.77 eV off, or 0.43 without Cr on BN, which was 2.2 eV too low. Three more were stopped unfinished.", "properties": {"electron barrier": {"bar": "missed, with an error in a change of substrate of 0.63 eV, against a bar of 0.40 and 1.31 for predicting no change", "least_change_taken_as_resolved": "0.65 eV"}, "hole barrier": {"bar": "missed, with an error in a change of substrate of 0.80 eV, against a bar of 0.40 and 1.71 for predicting no change", "least_change_taken_as_resolved": "0.8 eV"}}, "failed": {"a barrier's change between two metals on one substrate": "an error of 0.44 eV, against a bar of 0.40 and 0.38 for predicting no change", "work of separation": "an error in a change of 1.04 J/m², against a bar of 0.45 and 0.54 for predicting no change"}}, "known_limit": "Against measurements of liquid metals on crystals with a gap, this method's works of separation did worse than predicting no change. They are those of ideal, clean faces, and can be many times the measured ones, above all on diamond, SiC and nitrides.", "warnings": ["Only those faces of SrTa₂O₆ that have small cells were tried, so it may have one of lower energy.", "Nothing tests how far the two crystals would react in time, or whether this interface could be grown. Other faces, endings or oxygen contents can give very different values."], "caution": "Some of these results are doubtful; see the notes after them.", "substrate": {"formula": "SrTa2O6", "space_group": "Pnma", "lattice_lengths_A": [11.004, 7.622, 5.608], "face": "(100)", "cells_in_the_ending": 1, "outer_planes_before_relaxing": "SrO₂, Ta₂O₂ at 1.3 Å, O₂ at 2.1 Å, O₂ at 2.9 Å", "on_the_relaxed_bare_face": "each element's outermost atom lies at a depth of 0.0 Å for O, 0.4 Å for Sr and 1.6 Å for Ta", "hse06_gap_eV": 4.8, "r2scan_rvv10_gap_without_spin_orbit_coupling_eV": 3.81, "spin_orbit_coupling_included": true, "bare_ionisation_energy_eV": 7.84, "bare_electron_affinity_eV": 3.03}, "film": {"formula": "ScAs", "space_group": "Fm-3m", "lattice_lengths_A": [5.47, 5.47, 5.47], "face": "(100)", "cells_in_the_ending": 1, "outer_planes_before_relaxing": "ScAs, ScAs at 2.7 Å", "on_the_relaxed_bare_face": "each element's outermost atom lies at a depth of 0.0 Å for As and 0.2 Å for Sc", "note": "The lattice lengths are the unstrained crystal's, and the bare levels the strained film's.", "bare_work_function_eV": 4.33}, "fit": "6 cells of ScAs(100) on 2 of SrTa₂O₆(100), with [011] along [010], in 85.5 Å² and 204 atoms; the film is strained by −1.5% and −3.3% in the plane and +1.2% along its normal", "values": {"electron_barrier_eV": 0.23, "hole_barrier_eV": 4.57, "work_of_separation_J_per_m2": 0.9, "shortest_distance_across_A": 2.16, "interface_dipole_eV": 1.06}, "standard_errors": {"electron_barrier_eV": 0.2, "hole_barrier_eV": 0.2, "interface_dipole_eV": 0.2}, "definitions": {"electron_barrier_eV": "The substrate's conduction edge less the Fermi level.", "hole_barrier_eV": "The Fermi level less the substrate's valence edge.", "work_of_separation_J_per_m2": "The energy to part the interface into two relaxed slabs, with the film still strained.", "shortest_distance_across_A": "The shortest distance between an atom of the substrate and one of the film.", "interface_dipole_eV": "How far joining raises the film's levels against the substrate's, from where a common vacuum level puts them.", "standard_errors": "Rough allowances for tied endings, a field in a slab, charge in r²SCAN's bands or a semimetal's gap on the k-mesh. They aren't statistical, and leave out the method's own error."}, "search": ["the learned potential PET-MAD, with D3's dispersion, relaxed 32 placings, and has a work of separation of 1.09 J/m² for this one", "SrTa₂O₆ ends, before relaxing and in one cell of its face, in SrO₂, Ta₂O₂ at 1.3 Å, O₂ at 2.1 Å, O₂ at 2.9 Å", "ScAs ends, before relaxing and in one cell of its face, in ScAs, ScAs at 2.7 Å"], "other_endings": [], "bonding": "shortest distance across 2.16 Å (Sc–O, the film's atom first); contacts within 1.17 times their covalent radii and 0.7 Å of both atoms' shortest: Sc–O 4.7 per nm² at 2.16–2.18 Å, As–Sr 2.3 per nm² at 2.93–2.98 Å", "structure": {"cell_A": [[0.0, 7.622, 0.0], [-11.217, 0.0, 0.0], [0.0, 0.0, 50.4]], "symbols": "O O Sr O Ta Ta O O O O O O Ta Ta O Sr O O O O Sr O Ta Ta O O O O O O Ta Ta O Sr O O O O Sr O Ta Ta O O O O O O Ta Ta O Sr O O O O Sr O Ta Ta O O O O O O Ta Ta O Sr O O O O Sr O Ta Ta O O O O O O Ta Ta O Sr O O O O Sr O Ta Ta O O O O O O Ta Ta O Sr O O O O Sr O Ta Ta O O O O O O Ta Ta O Sr O O O O Sr O Ta Ta O O O O O O Ta Ta O Sr O O Sc As Sc As Sc As Sc As Sc As Sc As Sc As Sc As Sc As Sc As Sc As Sc As Sc As Sc As Sc As Sc As Sc As Sc As Sc As Sc As Sc As Sc As Sc As Sc As Sc As Sc As Sc As Sc As Sc As Sc As", "substrate_atoms": 144, "positions_from_the_learned_potential_A": [[-2.36, 0.17, 7.65], [-2.35, 3.65, 7.66], [-0.77, 1.91, 8.04], [-3.62, 5.72, 9.1], [-3.17, 7.59, 9.24], [-3.17, 3.85, 9.24], [-2.86, 1.91, 9.61], [-5.08, 3.45, 9.62], [-5.08, 0.36, 9.62], [-2.01, 4.26, 10.72], [-2.02, 7.18, 10.72], [-5.36, 5.72, 11.37], [-0.23, 0.01, 11.38], [-0.23, 3.79, 11.38], [-0.74, 1.91, 11.55], [-3.02, 5.72, 12.58], [-4.39, 0.27, 12.68], [-4.39, 3.55, 12.68], [-1.22, 7.36, 13.22], [-1.22, 4.08, 13.22], [-2.59, 1.91, 13.39], [-4.82, 5.72, 14.38], [-5.4, 7.59, 14.52], [-5.4, 3.84, 14.52], [-0.18, 1.91, 14.57], [-3.59, 3.43, 15.29], [-3.59, 0.38, 15.29], [-0.78, 4.19, 16.11], [-0.78, 7.24, 16.11], [-2.99, 5.72, 16.84], [-2.59, 0.03, 16.89], [-2.59, 3.78, 16.89], [-2.01, 1.91, 17.02], [-5.39, 5.72, 18.02], [-4.03, 0.26, 18.19], [-4.03, 3.55, 18.19], [-1.58, 7.36, 18.72], [-1.58, 4.08, 18.72], [-0.21, 1.91, 18.89], [-3.59, 5.72, 19.88], [-3.02, 7.59, 20.02], [-3.02, 3.84, 20.02], [-2.62, 1.91, 20.07], [-4.83, 3.43, 20.79], [-4.83, 0.38, 20.79], [-2.02, 4.19, 21.62], [-2.02, 7.24, 21.62], [-5.43, 5.72, 22.34], [-0.21, 0.03, 22.39], [-0.21, 3.78, 22.39], [-0.79, 1.91, 22.53], [-3.02, 5.72, 23.52], [-4.38, 0.26, 23.69], [-4.38, 3.55, 23.69], [-1.22, 7.35, 24.28], [-1.22, 4.08, 24.28], [-2.64, 1.91, 24.3], [-4.91, 5.72, 25.43], [-5.44, 7.6, 25.55], [-5.44, 3.83, 25.55], [-0.09, 1.91, 25.53], [-3.63, 3.38, 26.24], [-3.64, 0.43, 26.24], [-0.57, 4.14, 27.18], [-0.56, 7.29, 27.18], [-2.77, 5.71, 27.36], [-2.4, 0.04, 27.63], [-2.4, 3.77, 27.63], [-1.98, 1.9, 27.74], [-4.92, 5.71, 28.81], [-3.0, 7.48, 29.36], [-2.99, 3.96, 29.36], [-7.97, 0.17, 7.65], [-7.96, 3.65, 7.66], [-6.37, 1.91, 8.04], [-9.23, 5.72, 9.1], [-8.78, 7.59, 9.24], [-8.78, 3.85, 9.24], [-8.47, 1.91, 9.61], [-10.69, 3.45, 9.62], [-10.69, 0.36, 9.62], [-7.62, 4.26, 10.72], [-7.62, 7.18, 10.72], [-10.96, 5.72, 11.37], [-5.84, 0.01, 11.38], [-5.84, 3.79, 11.38], [-6.35, 1.91, 11.55], [-8.63, 5.72, 12.58], [-10.0, 0.27, 12.68], [-9.99, 3.55, 12.68], [-6.83, 7.36, 13.22], [-6.83, 4.08, 13.22], [-8.2, 1.91, 13.39], [-10.43, 5.72, 14.38], [-11.0, 7.59, 14.52], [-11.0, 3.84, 14.52], [-5.79, 1.91, 14.57], [-9.19, 3.43, 15.29], [-9.19, 0.38, 15.29], [-6.39, 4.19, 16.11], [-6.39, 7.24, 16.11], [-8.6, 5.72, 16.84], [-8.2, 0.03, 16.89], [-8.2, 3.78, 16.89], [-7.62, 1.91, 17.02], [-11.0, 5.72, 18.02], [-9.64, 0.26, 18.19], [-9.64, 3.55, 18.19], [-7.19, 7.36, 18.72], [-7.19, 4.08, 18.72], [-5.82, 1.91, 18.89], [-9.2, 5.72, 19.88], [-8.62, 7.59, 20.02], [-8.62, 3.84, 20.02], [-8.23, 1.91, 20.07], [-10.44, 3.43, 20.79], [-10.44, 0.38, 20.79], [-7.63, 4.19, 21.62], [-7.63, 7.24, 21.62], [-11.03, 5.72, 22.34], [-5.82, 0.03, 22.39], [-5.82, 3.78, 22.39], [-6.4, 1.91, 22.53], [-8.63, 5.72, 23.52], [-9.99, 0.26, 23.69], [-9.99, 3.55, 23.69], [-6.86, 7.35, 24.25], [-6.86, 4.08, 24.25], [-8.16, 1.91, 24.3], [-10.38, 5.72, 25.41], [-10.94, 7.61, 25.46], [-10.94, 3.83, 25.46], [-5.88, 1.9, 25.55], [-9.11, 3.41, 26.29], [-9.11, 0.4, 26.29], [-6.25, 4.12, 27.3], [-6.25, 7.31, 27.29], [-8.31, 5.72, 27.8], [-8.15, 0.09, 27.85], [-8.16, 3.73, 27.85], [-7.59, 1.91, 28.14], [-10.7, 5.72, 28.72], [-9.37, 0.08, 29.27], [-9.37, 3.73, 29.27], [-6.07, 0.0, 42.55], [-4.2, 1.91, 42.75], [-4.2, 1.91, 39.91], [-6.07, 7.62, 39.89], [-6.07, 7.62, 37.15], [-4.2, 1.9, 37.15], [-4.16, 1.91, 34.4], [-6.08, 0.0, 34.51], [-6.08, 0.03, 31.93], [-4.27, 1.91, 31.66], [-2.34, 0.0, 42.55], [-0.46, 1.91, 42.75], [-0.46, 1.91, 39.91], [-2.34, 7.62, 39.89], [-2.34, 7.62, 37.15], [-0.47, 1.9, 37.15], [-0.47, 1.9, 34.25], [-2.32, 7.62, 34.34], [-2.41, 0.01, 31.39], [-0.49, 1.9, 31.44], [-9.81, 0.0, 42.55], [-7.94, 1.91, 42.75], [-7.94, 1.91, 39.91], [-9.81, 7.62, 39.89], [-9.81, 7.62, 37.15], [-7.94, 1.9, 37.15], [-7.99, 1.91, 34.4], [-9.82, 7.62, 34.31], [-9.73, 0.07, 31.38], [-7.87, 1.9, 31.67], [-6.07, 3.81, 42.55], [-4.2, 5.72, 42.75], [-4.2, 5.72, 39.91], [-6.07, 3.81, 39.89], [-6.07, 3.81, 37.15], [-4.2, 5.71, 37.15], [-4.17, 5.72, 34.43], [-6.08, 3.81, 34.51], [-6.08, 3.79, 31.93], [-4.27, 5.72, 31.77], [-2.34, 3.81, 42.55], [-0.46, 5.72, 42.75], [-0.46, 5.72, 39.91], [-2.34, 3.81, 39.89], [-2.34, 3.81, 37.15], [-0.47, 5.71, 37.15], [-0.46, 5.72, 34.29], [-2.32, 3.81, 34.34], [-2.41, 3.79, 31.39], [-0.46, 5.71, 31.52], [-9.81, 3.81, 42.55], [-7.94, 5.72, 42.75], [-7.94, 5.72, 39.91], [-9.81, 3.81, 39.89], [-9.81, 3.81, 37.15], [-7.94, 5.71, 37.15], [-7.98, 5.72, 34.35], [-9.82, 3.82, 34.31], [-9.73, 3.74, 31.39], [-7.83, 5.71, 31.46]], "relaxed_positions_A": [[-2.36, 0.17, 7.65], [-2.35, 3.65, 7.66], [-0.77, 1.91, 8.04], [-3.62, 5.72, 9.1], [-3.17, 7.59, 9.24], [-3.17, 3.85, 9.24], [-2.86, 1.91, 9.61], [-5.08, 3.45, 9.62], [-5.08, 0.36, 9.62], [-2.01, 4.26, 10.72], [-2.02, 7.18, 10.72], [-5.36, 5.72, 11.37], [-0.23, 0.01, 11.38], [-0.23, 3.79, 11.38], [-0.74, 1.91, 11.55], [-3.02, 5.72, 12.58], [-4.39, 0.27, 12.68], [-4.39, 3.55, 12.68], [-1.22, 7.36, 13.22], [-1.22, 4.08, 13.22], [-2.59, 1.91, 13.39], [-4.82, 5.72, 14.38], [-5.4, 7.59, 14.52], [-5.4, 3.84, 14.52], [-0.18, 1.91, 14.57], [-3.59, 3.43, 15.29], [-3.59, 0.38, 15.29], [-0.78, 4.19, 16.11], [-0.78, 7.24, 16.11], [-2.99, 5.72, 16.84], [-2.59, 0.03, 16.89], [-2.59, 3.78, 16.89], [-2.01, 1.91, 17.02], [-5.39, 5.72, 18.02], [-4.03, 0.26, 18.19], [-4.03, 3.55, 18.19], [-1.58, 7.36, 18.72], [-1.58, 4.08, 18.72], [-0.21, 1.91, 18.89], [-3.59, 5.72, 19.88], [-3.02, 7.59, 20.02], [-3.02, 3.84, 20.02], [-2.62, 1.91, 20.07], [-4.83, 3.43, 20.79], [-4.83, 0.38, 20.79], [-2.02, 4.19, 21.62], [-2.02, 7.24, 21.62], [-5.43, 5.72, 22.34], [-0.21, 0.03, 22.39], [-0.21, 3.78, 22.39], [-0.79, 1.91, 22.53], [-3.02, 5.72, 23.52], [-4.38, 0.26, 23.69], [-4.38, 3.55, 23.69], [-1.21, 7.35, 24.25], [-1.21, 4.08, 24.25], [-2.62, 1.91, 24.35], [-4.92, 5.72, 25.42], [-5.45, 7.6, 25.57], [-5.45, 3.83, 25.57], [-0.13, 1.91, 25.53], [-3.66, 3.38, 26.25], [-3.66, 0.43, 26.25], [-0.58, 4.15, 27.17], [-0.58, 7.28, 27.17], [-2.78, 5.72, 27.32], [-2.42, 0.04, 27.64], [-2.41, 3.77, 27.64], [-1.99, 1.9, 27.72], [-4.91, 5.72, 28.83], [-2.98, 7.46, 29.35], [-2.98, 3.97, 29.35], [-7.97, 0.17, 7.65], [-7.96, 3.65, 7.66], [-6.37, 1.91, 8.04], [-9.23, 5.72, 9.1], [-8.78, 7.59, 9.24], [-8.78, 3.85, 9.24], [-8.47, 1.91, 9.61], [-10.69, 3.45, 9.62], [-10.69, 0.36, 9.62], [-7.62, 4.26, 10.72], [-7.62, 7.18, 10.72], [-10.96, 5.72, 11.37], [-5.84, 0.01, 11.38], [-5.84, 3.79, 11.38], [-6.35, 1.91, 11.55], [-8.63, 5.72, 12.58], [-10.0, 0.27, 12.68], [-9.99, 3.55, 12.68], [-6.83, 7.36, 13.22], [-6.83, 4.08, 13.22], [-8.2, 1.91, 13.39], [-10.43, 5.72, 14.38], [-11.0, 7.59, 14.52], [-11.0, 3.84, 14.52], [-5.79, 1.91, 14.57], [-9.19, 3.43, 15.29], [-9.19, 0.38, 15.29], [-6.39, 4.19, 16.11], [-6.39, 7.24, 16.11], [-8.6, 5.72, 16.84], [-8.2, 0.03, 16.89], [-8.2, 3.78, 16.89], [-7.62, 1.91, 17.02], [-11.0, 5.72, 18.02], [-9.64, 0.26, 18.19], [-9.64, 3.55, 18.19], [-7.19, 7.36, 18.72], [-7.19, 4.08, 18.72], [-5.82, 1.91, 18.89], [-9.2, 5.72, 19.88], [-8.62, 7.59, 20.02], [-8.62, 3.84, 20.02], [-8.23, 1.91, 20.07], [-10.44, 3.43, 20.79], [-10.44, 0.38, 20.79], [-7.63, 4.19, 21.62], [-7.63, 7.24, 21.62], [-11.03, 5.72, 22.34], [-5.82, 0.03, 22.39], [-5.82, 3.78, 22.39], [-6.4, 1.91, 22.53], [-8.63, 5.72, 23.52], [-9.99, 0.26, 23.69], [-9.99, 3.55, 23.69], [-6.85, 7.35, 24.22], [-6.85, 4.08, 24.22], [-8.16, 1.91, 24.33], [-10.38, 5.72, 25.39], [-10.93, 7.61, 25.48], [-10.93, 3.82, 25.48], [-5.92, 1.91, 25.56], [-9.12, 3.41, 26.29], [-9.12, 0.4, 26.29], [-6.27, 4.14, 27.28], [-6.27, 7.3, 27.28], [-8.38, 5.72, 27.78], [-8.19, 0.08, 27.89], [-8.19, 3.73, 27.89], [-7.61, 1.91, 28.12], [-10.73, 5.72, 28.74], [-9.44, 0.1, 29.24], [-9.44, 3.71, 29.24], [-6.08, 0.0, 42.52], [-4.2, 1.91, 42.72], [-4.2, 1.91, 39.88], [-6.08, 7.62, 39.86], [-6.08, 7.62, 37.12], [-4.21, 1.9, 37.12], [-4.17, 1.9, 34.37], [-6.08, -0.0, 34.47], [-6.08, 0.03, 31.89], [-4.28, 1.91, 31.57], [-2.34, 0.0, 42.52], [-0.46, 1.91, 42.72], [-0.47, 1.91, 39.88], [-2.34, 7.62, 39.86], [-2.34, 7.62, 37.12], [-0.47, 1.9, 37.12], [-0.47, 1.9, 34.24], [-2.32, 7.62, 34.32], [-2.41, 0.01, 31.43], [-0.49, 1.9, 31.4], [-9.81, 0.0, 42.52], [-7.94, 1.91, 42.72], [-7.94, 1.91, 39.88], [-9.81, 7.62, 39.86], [-9.81, 7.62, 37.12], [-7.94, 1.9, 37.12], [-7.98, 1.9, 34.37], [-9.81, 7.61, 34.29], [-9.74, 0.07, 31.4], [-7.87, 1.9, 31.6], [-6.08, 3.81, 42.52], [-4.2, 5.72, 42.72], [-4.2, 5.72, 39.88], [-6.08, 3.81, 39.86], [-6.08, 3.81, 37.12], [-4.21, 5.72, 37.12], [-4.17, 5.72, 34.42], [-6.08, 3.81, 34.47], [-6.08, 3.78, 31.89], [-4.27, 5.72, 31.74], [-2.34, 3.81, 42.52], [-0.46, 5.72, 42.72], [-0.47, 5.72, 39.88], [-2.34, 3.81, 39.86], [-2.34, 3.81, 37.12], [-0.47, 5.72, 37.12], [-0.46, 5.72, 34.29], [-2.32, 3.81, 34.32], [-2.41, 3.8, 31.43], [-0.47, 5.72, 31.52], [-9.81, 3.81, 42.52], [-7.94, 5.72, 42.72], [-7.94, 5.72, 39.88], [-9.81, 3.81, 39.86], [-9.81, 3.81, 37.12], [-7.94, 5.72, 37.12], [-7.97, 5.72, 34.36], [-9.81, 3.82, 34.29], [-9.74, 3.74, 31.4], [-7.82, 5.72, 31.32]], "largest_force_eV_per_A": 0.027}, "notes_on_the_results": {"warnings": ["The Fermi level has reached r²SCAN's own conduction band, whose carriers hold it back, so the barriers are less sure. The edges are read just behind the relaxed atoms.", "ScAs has few states at its Fermi level, which its faces, strain or doping can therefore move, and it's calculated without spin–orbit coupling."]}, "run_times": ["structure search with the learned potential PET-MAD and D3 (204 atoms): 405 s on 16 vCPUs (AMD EPYC).", "r²SCAN+rVV10 potentials and edges of a bulk crystal in our DFT code (36 atoms): 10 s on 16 vCPUs (AMD EPYC).", "HSE06 band edges of a bulk crystal in our DFT code (36 atoms): 20 s on 60 vCPUs (AMD EPYC).", "r²SCAN+rVV10 relaxation of a slab in our DFT code, 3 runs (60 to 204 atoms): 62 to 495 s each on 16 vCPUs (AMD EPYC, Intel Xeon).", "r²SCAN+rVV10 single point of a slab in our DFT code (204 atoms): 488 s on 60 vCPUs (Intel Xeon).", "r²SCAN+rVV10 single point of a slab in our DFT code, 2 runs (60 to 144 atoms): 86 to 327 s each on 16 vCPUs (AMD EPYC)."]}